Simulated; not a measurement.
{"formula": "TiTa5Mo6", "space_group": "Immm", "property": "plasma frequency and Fermi velocity", "method": {"name": "r²SCAN", "program": "The DFT code and BoltzTraP2 26.3.1", "known_error": "In our tests on 28 metals, its plasma frequencies missed the measured ones by 13% in the median and were mostly too high, most of all in the magnets Fe and FeSn, at 1.7 and 2.6 times the measured."}, "notes": ["BoltzTraP2 interpolated the bands from 3306 irreducible k-points. The sums over the Fermi surface are at 300 K, without spin–orbit coupling. The plasma frequency is Drude's, unscreened. All electrons are taken to have one mean free path λ, which isn't calculated. Correlations that make electrons heavier are left out."], "values": {"plasma_frequency_eV": 6.79, "rms_fermi_velocity_1e5_m_per_s": 5.71, "resistivity_times_mean_free_path_1e-16_ohm_m2": 6.95, "lowest_plasma_frequency_eV": 6.32, "highest_plasma_frequency_eV": 7.57, "resistivity_times_mean_free_path_along_best_axis_1e-16_ohm_m2": 5.79, "resistivity_times_mean_free_path_along_worst_axis_1e-16_ohm_m2": 7.99}, "structure": {"cell": {"a": 4.535, "b": 6.415, "c": 13.604}, "sites": [["Ti", "2a", 0, 0, 0], ["Ta", "2d", 0.5, 0, 0.5], ["Ta", "4i", 0, 0, 0.3333], ["Ta", "4j", 0.5, 0, 0.1654], ["Mo", "4h", 0, 0.2499, 0.5], ["Mo", "8l", 0, 0.2501, 0.1666]], "relaxed_in": "r²SCAN", "starting_structure": "a guess, made by putting other elements into a known structure and scaling its cell"}, "ground_state": {"method": "r²SCAN", "program": "dft", "energy_above_hull_meV_per_atom": 22, "magnetic_order": "none"}, "notes_on_the_results": {"notes": ["The plasma frequency is 7.57 eV along b, 6.40 along c and 6.32 along a, with a root mean square of 6.79. On their own k-mesh, these sums have 0.89 states per eV and atom at the Fermi level.", "The resistivity times λ is 5.79 × 10⁻¹⁶ Ω m² along b, 7.46 along c and 7.99 along a, with a harmonic mean of 6.95."]}, "run_times": {"this_property": ["r²SCAN single point with band energies, 12 runs (12 atoms, 240 k-points): from 8 s (bands at 77 k-points) to 51 s (bands at 1,102 k-points) on 16 vCPUs, summing to 5.4 min.", "BoltzTraP2, band interpolation and Boltzmann transport, 4 runs (12 atoms, 14 bands): from 8 s (77 irreducible k-points) to 15 s (1,178 irreducible k-points) on 4 vCPUs (AMD EPYC), summing to 44 s.", "BoltzTraP2, band interpolation and Boltzmann transport (12 atoms, 14 bands, 3,306 irreducible k-points): 40 s on 32 vCPUs (AMD EPYC).", "Together these used 1.8 vCPU-hours."]}}